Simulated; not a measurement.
{"formula": "YIrAl4Ge2", "space_group": "R-3m", "property": "plasma frequency and Fermi velocity", "method": {"name": "r²SCAN", "program": "The DFT code and BoltzTraP2 26.3.1", "known_error": "In our tests on 28 metals, its plasma frequencies missed the measured ones by 13% in the median and were mostly too high, most of all in the magnets Fe and FeSn, at 1.7 and 2.6 times the measured."}, "notes": ["BoltzTraP2 interpolated the bands from 169 irreducible k-points. The sums over the Fermi surface are at 300 K, without spin–orbit coupling. The plasma frequency is Drude's, unscreened. All electrons are taken to have one mean free path λ, which isn't calculated. Correlations that make electrons heavier are left out."], "values": {"plasma_frequency_eV": 3.74, "rms_fermi_velocity_1e5_m_per_s": 6.56, "resistivity_times_mean_free_path_1e-16_ohm_m2": 25.7, "lowest_plasma_frequency_eV": 2.89, "highest_plasma_frequency_eV": 4.1, "resistivity_times_mean_free_path_along_best_axis_1e-16_ohm_m2": 20.8, "resistivity_times_mean_free_path_along_worst_axis_1e-16_ohm_m2": 48.5}, "structure": {"cell": {"a": 4.11, "c": 31.561}, "sites": [["Y", "3a", 0, 0, 0], ["Ir", "3b", 0, 0, 0.5], ["Al", "6c", 0, 0, 0.1926], ["Al", "6c", 0, 0, 0.4203], ["Ge", "6c", 0, 0, 0.278]], "relaxed_in": "r²SCAN", "starting_structure": "a guess, made by putting other elements into another crystal's structure, and relaxing or resizing it with learned potentials"}, "ground_state": {"method": "r²SCAN", "program": "dft", "energy_above_hull_meV_per_atom": 0, "magnetic_order": "none"}, "notes_on_the_results": {"notes": ["The plasma frequency is 4.10 eV in the ab plane and 2.89 along c, with a root mean square of 3.74. On their own k-mesh, these sums have 0.24 states per eV and atom at the Fermi level.", "The resistivity times λ is 20.8 × 10⁻¹⁶ Ω m² in the ab plane and 48.5 along c, with a harmonic mean of 25.7."]}, "run_times": {"this_property": ["r²SCAN single point with band energies (8 atoms, 392 k-points, bands at 66 k-points): 11 s on 4 vCPUs (AMD EPYC).", "r²SCAN single point with band energies, 2 runs (8 atoms, 392 k-points): 7 s (bands at 169 k-points) and 8 s (bands at 320 k-points) on 16 vCPUs (AMD EPYC).", "BoltzTraP2, band interpolation and Boltzmann transport, 2 runs (8 atoms, 6 bands): 9 s (66 irreducible k-points) and 9 s (169 irreducible k-points) on 4 vCPUs (AMD EPYC).", "Together these used 5.9 vCPU-minutes."]}}